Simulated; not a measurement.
{"material": "I4/mcm BaTe₂(101) on Imma MgB₇(001)", "family": "junctions of semiconductors and insulators", "design": {"substrate": "MgB7", "film": "BaTe2", "fit": 1}, "method": "One abrupt interface between two stoichiometric slabs in vacuum, at 0 K, with the film strained to the substrate. Indices are on the axes of each space group's standard setting. Each crystal was relaxed beforehand in r²SCAN+rVV10 in VASP. The learned potential PET-MAD ranked its faces and endings, and with D3 chose the arrangement, and but for magnetic metals and some other magnets set the film's thinning and inner displacements and each slab's far face, which DFT holds as they are. r²SCAN+rVV10 in our DFT code (PAW, 480 eV, dipole correction) relaxed up to 6 Å on each side of the interface, and the same atoms of each slab alone, for up to three pairs of endings. The values are those of the pair with the highest work of separation less the cost of its two cuts, which is the potential's less what the bare slabs gain in DFT. Band edges are those of the unstrained bulk crystals in HSE06, plus any spin–orbit shift from r²SCAN in VASP, lined up by the atoms' potentials in each slab's middle, and followed to the interface along any field there.", "check_against_measurements": {"summary": "The valence offsets were compared with published measurements on 103 pairs, whatever face was measured, and the conduction offsets on 40, many of them derived from measured gaps. They were 0.91 and 0.93 eV off (root mean square). Half of the valence offsets were within 0.38 eV, but 19 missed by over 1 eV, and the worst by 3.9 eV. Sorted afterwards, those with a face that is said to be made neutral by a partly filled plane, or with a warning of a field, did no better than predicting no change, and those with a gap of over 6 eV were about 1.2 eV off. The work and the dipole are unchecked. About a fifth of the library was added after this comparison: most of its magnets, ordered alloys and semimetals, every crystal of over 24 atoms, and those with Pr, Nd or a noble gas.", "properties": {"valence offset": {"bar": "missed, with a mean error in a change of 0.92 eV, against a bar of 0.35 and 1.76 for predicting no change", "least_change_taken_as_resolved": "0.95 eV"}, "conduction offset": {"bar": "missed, with a mean error in a change of 0.70 eV, against a bar of 0.35 and 1.42 for predicting no change", "least_change_taken_as_resolved": "0.95 eV"}}}, "known_limit": "Our DFT code often warns that a k-mesh, which is shifted off Γ, lacks the crystal's symmetry. For 107 bulk crystals with that warning, the HSE06 gaps were within 0.1 eV of VASP's. Its effect on the slabs is untested.", "warnings": ["Only those faces of MgB₇ that have small cells were tried, so it may have one of lower energy.", "Nothing tests how far the two crystals would react in time, or whether this interface could be grown. Other faces, endings or oxygen contents can give very different values."], "caution": "Some of these results are doubtful; see the notes after them.", "substrate": {"formula": "MgB7", "space_group": "Imma", "lattice_lengths_A": [5.954, 10.416, 8.092], "face": "(001)", "cells_in_the_ending": 1, "outer_planes_before_relaxing": "Mg, B₆ at 0.7 Å, MgB₂ at 1.0 Å, B₆ at 1.7 Å (the cut goes through a plane of Mg₂, and leaves it partly filled, with Mg)", "on_the_relaxed_bare_face": "each element's outermost atom lies at a depth of 0.0 Å for Mg and 0.8 Å for B", "hse06_gap_eV": 2.15, "r2scan_rvv10_gap_without_spin_orbit_coupling_eV": 1.67, "spin_orbit_coupling_included": false, "bare_ionisation_energy_eV": 5.48, "bare_electron_affinity_eV": 3.33}, "film": {"formula": "BaTe2", "space_group": "I4/mcm", "lattice_lengths_A": [7.206, 7.206, 8.941], "face": "(101)", "cells_in_the_ending": 1, "outer_planes_before_relaxing": "Te, Ba at 0.6 Å, Te at 1.3 Å, Te at 2.8 Å", "on_the_relaxed_bare_face": "each element's outermost atom lies at a depth of 0.0 Å for Te and 0.5 Å for Ba", "note": "The lattice lengths are the unstrained crystal's, and the bare levels the strained film's.", "hse06_gap_eV": 1.08, "r2scan_rvv10_gap_without_spin_orbit_coupling_eV": 0.75, "spin_orbit_coupling_included": true, "bare_ionisation_energy_eV": 4.59, "bare_electron_affinity_eV": 3.51}, "fit": "3 cells of BaTe₂(101) on 2 of MgB₇(001), with [10-1] along [100], in 124.0 Å² and 328 atoms; the film is strained by +3.7% and −3.6% in the plane and +0.5% along its normal", "values": {"valence_offset_eV": 0.72, "conduction_offset_eV": -0.35, "work_of_separation_J_per_m2": 1.86, "shortest_distance_across_A": 2.25, "interface_dipole_eV": -0.17, "alignment": "straddling (type I), with the lower conduction edge in BaTe₂ and the higher valence edge in BaTe₂"}, "standard_errors": {}, "definitions": {"valence_offset_eV": "The film's valence edge less the substrate's.", "conduction_offset_eV": "The film's conduction edge less the substrate's.", "work_of_separation_J_per_m2": "The energy to part the interface into two relaxed slabs, with the film still strained.", "shortest_distance_across_A": "The shortest distance between an atom of the substrate and one of the film.", "interface_dipole_eV": "How far joining raises the film's levels against the substrate's, from where a common vacuum level puts them."}, "search": ["the learned potential PET-MAD, with D3's dispersion, relaxed 32 placings, and has a work of separation of 1.70 J/m² for this one", "MgB₇ ends, before relaxing and in one cell of its face, in Mg, B₆ at 0.7 Å, MgB₂ at 1.0 Å, B₆ at 1.7 Å (the cut goes through a plane of Mg₂, and leaves it partly filled, with Mg)", "BaTe₂ ends, before relaxing and in one cell of its face, in Te, Ba at 0.6 Å, Te at 1.3 Å, Te at 2.8 Å"], "other_endings": [], "bonding": "shortest distance across 2.25 Å (Te–B, the film's atom first); contacts within 1.17 times their covalent radii and 0.7 Å of both atoms' shortest: Te–B 4.8 per nm² at 2.25–2.37 Å, Te–Mg 4.0 per nm² at 2.74–2.90 Å, Ba–B 5.6 per nm² at 2.82–3.42 Å", "structure": {"cell_A": [[-11.909, 0.0, 0.0], [-5.954, -10.416, 0.0], [0.0, 0.0, 51.84]], "symbols": "Mg B B B B B B Mg B B B B B B B B B B B B B B B B Mg B B B B B B Mg Mg B B B B B B Mg B B B B B B B B B B B B B B B B Mg B B B B B B Mg Mg B B B B B B Mg B B B B B B B B B B B B B B B B Mg B B B B B B Mg Mg B B B B B B Mg B B B B B B B B B B B B B B B B Mg B B B B B B Mg Mg B B B B B B Mg B B B B B B B B B B B B B B B B Mg B B B B B B Mg Mg B B B B B B Mg B B B B B B B B B B B B B B B B Mg B B B B B B Mg Mg B B B B B B Mg B B B B B B B B B B B B B B B B Mg B B B B B B Mg Mg B B B B B B Mg B B B B B B B B B B B B B B B B Mg B B B B B B Mg Te Ba Te Te Ba Te Te Ba Te Te Ba Te Te Ba Te Te Ba Te Te Ba Te Te Ba Te Te Ba Te Te Ba Te Te Ba Te Te Ba Te Te Ba Te Te Ba Te Te Ba Te Te Ba Te Te Ba Te Te Ba Te Te Ba Te Te Ba Te Te Ba Te Te Ba Te Te Ba Te Te Ba Te", "substrate_atoms": 256, "positions_from_the_learned_potential_A": [[-7.69, -7.81, 6.62], [-8.93, -9.62, 7.23], [-8.94, -6.0, 7.23], [-9.78, -0.63, 7.39], [-8.1, -4.56, 7.39], [-8.1, -0.65, 7.39], [-9.78, -4.58, 7.39], [-5.89, -2.63, 7.48], [-11.89, -6.98, 7.86], [-5.94, -8.64, 7.86], [-7.4, -9.6, 8.16], [-10.45, -6.06, 8.14], [-10.45, -9.56, 8.14], [-7.41, -6.03, 8.16], [-8.94, -1.75, 8.47], [-8.94, -3.46, 8.47], [-8.94, -8.67, 8.75], [-8.94, -6.96, 8.75], [-10.45, -0.8, 8.97], [-7.42, -4.39, 8.98], [-7.42, -0.82, 8.98], [-10.45, -4.41, 8.98], [-11.91, -3.69, 9.55], [-11.91, -1.53, 9.54], [-5.9, -7.81, 10.0], [-8.0, -9.74, 9.89], [-9.86, -5.89, 9.88], [-9.86, -9.74, 9.88], [-8.01, -5.89, 9.89], [-8.93, -0.83, 10.03], [-8.93, -4.38, 10.03], [-10.41, -2.6, 10.63], [-7.45, -2.6, 10.64], [-11.91, -4.34, 11.22], [-11.91, -0.86, 11.22], [-6.89, -5.87, 11.32], [-10.97, -9.76, 11.32], [-10.97, -5.87, 11.32], [-6.9, -9.75, 11.32], [-8.93, -7.81, 11.54], [-8.93, -1.48, 11.71], [-8.93, -3.73, 11.71], [-10.44, -4.39, 12.28], [-7.43, -0.81, 12.28], [-7.43, -4.39, 12.28], [-10.44, -0.81, 12.28], [-11.91, -6.94, 12.44], [-11.91, -8.68, 12.44], [-11.91, -3.48, 12.84], [-11.91, -1.73, 12.84], [-7.43, -6.02, 13.0], [-10.44, -9.6, 13.0], [-10.44, -6.02, 13.0], [-7.43, -9.6, 13.0], [-8.93, -8.94, 13.57], [-8.93, -6.68, 13.57], [-8.93, -2.6, 13.74], [-10.98, -4.54, 13.96], [-6.88, -0.67, 13.96], [-6.88, -4.54, 13.96], [-10.98, -0.67, 13.96], [-11.91, -6.07, 14.07], [-5.95, -9.56, 14.07], [-7.44, -7.81, 14.66], [-10.42, -7.81, 14.66], [-8.93, -9.56, 15.26], [-8.93, -6.07, 15.26], [-9.86, -0.67, 15.36], [-8.0, -4.54, 15.36], [-8.0, -0.67, 15.36], [-9.86, -4.54, 15.36], [-5.95, -2.6, 15.59], [-11.91, -6.68, 15.75], [-11.91, -8.94, 15.75], [-7.46, -9.6, 16.32], [-10.4, -6.02, 16.32], [-10.4, -9.6, 16.32], [-7.46, -6.02, 16.32], [-8.93, -1.73, 16.49], [-8.93, -3.48, 16.49], [-8.93, -8.68, 16.88], [-8.93, -6.94, 16.88], [-10.4, -0.81, 17.05], [-7.46, -4.39, 17.05], [-7.46, -0.81, 17.05], [-10.4, -4.39, 17.05], [-11.91, -3.73, 17.62], [-11.91, -1.48, 17.62], [-11.75, -7.8, 17.81], [-7.99, -9.75, 18.0], [-9.86, -5.87, 18.02], [-9.86, -9.75, 18.0], [-7.98, -5.87, 18.01], [-8.93, -0.86, 18.11], [-8.93, -4.35, 18.12], [-10.43, -2.61, 18.71], [-7.45, -2.6, 18.7], [-11.92, -4.38, 19.28], [-11.92, -0.84, 19.28], [-6.87, -5.89, 19.46], [-10.96, -9.71, 19.42], [-10.97, -5.86, 19.46], [-6.89, -9.73, 19.44], [-8.8, -7.85, 19.34], [-8.94, -1.52, 19.81], [-8.94, -3.68, 19.82], [-10.44, -4.39, 20.38], [-7.44, -0.75, 20.33], [-7.44, -4.4, 20.35], [-10.43, -0.85, 20.34], [-5.96, -6.96, 20.63], [-11.9, -8.63, 20.5], [-11.99, -3.51, 20.83], [-11.99, -1.77, 20.81], [-7.48, -6.01, 21.16], [-10.4, -9.51, 21.12], [-10.4, -5.99, 21.2], [-7.48, -9.58, 21.2], [-8.94, -8.6, 21.5], [-8.92, -6.94, 21.41], [-8.18, -2.55, 21.8], [-11.13, -4.46, 22.02], [-6.82, -0.53, 21.93], [-6.83, -4.5, 21.98], [-11.1, -0.82, 21.97], [-11.94, -6.1, 22.15], [-5.96, -9.7, 22.1], [-9.27, -7.03, 23.57], [-13.64, -7.81, 6.62], [-14.89, -9.62, 7.23], [-14.89, -6.0, 7.23], [-3.82, -0.63, 7.39], [-14.05, -4.56, 7.39], [-2.14, -0.65, 7.39], [-3.83, -4.58, 7.39], [-11.84, -2.63, 7.48], [-5.94, -6.98, 7.86], [-11.89, -8.64, 7.86], [-13.36, -9.6, 8.16], [-4.5, -6.06, 8.14], [-16.41, -9.56, 8.14], [-13.36, -6.03, 8.16], [-2.98, -1.75, 8.47], [-2.99, -3.46, 8.47], [-14.89, -8.67, 8.75], [-14.89, -6.96, 8.75], [-4.49, -0.8, 8.97], [-13.38, -4.39, 8.98], [-1.47, -0.82, 8.98], [-4.49, -4.41, 8.98], [-5.96, -3.69, 9.55], [-5.96, -1.53, 9.54], [-11.86, -7.81, 10.0], [-13.96, -9.74, 9.89], [-3.91, -5.89, 9.88], [-15.82, -9.74, 9.88], [-13.96, -5.89, 9.89], [-2.98, -0.83, 10.03], [-2.98, -4.38, 10.03], [-4.46, -2.6, 10.63], [-1.5, -2.6, 10.64], [-5.95, -4.34, 11.22], [-5.95, -0.86, 11.22], [-12.85, -5.87, 11.32], [-16.92, -9.76, 11.32], [-5.01, -5.87, 11.32], [-12.85, -9.75, 11.32], [-14.89, -7.81, 11.54], [-2.98, -1.48, 11.71], [-2.98, -3.73, 11.71], [-4.48, -4.39, 12.28], [-1.47, -0.81, 12.28], [-13.38, -4.39, 12.28], [-4.48, -0.81, 12.28], [-5.95, -6.94, 12.44], [-5.95, -8.68, 12.44], [-5.95, -3.48, 12.84], [-5.95, -1.73, 12.84], [-13.38, -6.02, 13.0], [-16.39, -9.6, 13.0], [-4.48, -6.02, 13.0], [-13.38, -9.6, 13.0], [-14.89, -8.94, 13.57], [-14.89, -6.68, 13.57], [-2.98, -2.6, 13.74], [-5.03, -4.54, 13.96], [-0.93, -0.67, 13.96], [-12.84, -4.54, 13.96], [-5.03, -0.67, 13.96], [-5.95, -6.07, 14.07], [-11.91, -9.56, 14.07], [-13.4, -7.81, 14.66], [-16.37, -7.81, 14.66], [-14.89, -9.56, 15.26], [-14.89, -6.07, 15.26], [-3.9, -0.67, 15.36], [-13.96, -4.54, 15.36], [-2.05, -0.67, 15.36], [-3.9, -4.54, 15.36], [-11.91, -2.6, 15.59], [-5.95, -6.68, 15.75], [-5.95, -8.94, 15.75], [-13.42, -9.6, 16.32], [-4.45, -6.02, 16.32], [-16.36, -9.6, 16.32], [-13.42, -6.02, 16.32], [-2.98, -1.73, 16.49], [-2.98, -3.48, 16.49], [-14.89, -8.68, 16.88], [-14.89, -6.94, 16.88], [-4.45, -0.81, 17.05], [-13.42, -4.39, 17.05], [-1.51, -0.81, 17.05], [-4.45, -4.39, 17.05], [-5.95, -3.73, 17.62], [-5.95, -1.48, 17.62], [-5.8, -7.81, 17.83], [-13.95, -9.75, 17.99], [-3.91, -5.88, 18.03], [-15.82, -9.75, 18.02], [-13.95, -5.87, 17.99], [-2.98, -0.87, 18.11], [-2.98, -4.34, 18.11], [-4.49, -2.59, 18.74], [-1.5, -2.61, 18.7], [-5.95, -4.37, 19.29], [-5.95, -0.81, 19.27], [-12.84, -5.89, 19.42], [-16.93, -9.76, 19.46], [-5.01, -5.89, 19.49], [-12.83, -9.71, 19.38], [-14.63, -7.79, 19.32], [-3.0, -1.52, 19.82], [-2.99, -3.69, 19.81], [-4.46, -4.39, 20.39], [-1.53, -0.79, 20.33], [-13.42, -4.45, 20.34], [-4.47, -0.75, 20.36], [-11.9, -6.92, 20.55], [-5.95, -8.69, 20.63], [-5.95, -3.44, 20.86], [-5.96, -1.66, 20.88], [-13.43, -6.07, 21.15], [-16.35, -9.68, 21.19], [-4.45, -6.03, 21.25], [-13.42, -9.54, 21.08], [-14.87, -8.68, 21.41], [-14.9, -7.01, 21.48], [-2.36, -2.66, 21.9], [-5.17, -4.55, 21.93], [-0.89, -0.66, 21.91], [-12.87, -4.58, 21.99], [-5.09, -0.52, 22.01], [-6.01, -6.01, 22.16], [-11.95, -9.42, 22.08], [-16.4, -8.17, 22.95], [-11.39, -6.71, 45.22], [-9.02, -10.3, 44.54], [-6.6, -0.7, 44.12], [-13.84, -9.16, 42.29], [-17.36, -10.05, 41.78], [-8.94, -9.05, 41.12], [-4.27, -0.56, 39.53], [-13.73, -10.02, 38.92], [-11.26, -7.51, 38.27], [-6.65, -2.14, 36.73], [-10.13, -10.04, 36.08], [-13.62, -9.09, 35.47], [-8.96, -0.56, 33.89], [-6.51, -10.02, 33.28], [-4.04, -0.56, 32.63], [-11.34, -9.09, 31.09], [-14.82, -10.04, 30.45], [-6.4, -2.14, 29.83], [-1.83, -0.57, 28.25], [-11.25, -10.11, 27.57], [-8.65, -0.75, 26.85], [-15.96, -9.04, 25.63], [-7.27, -10.1, 24.83], [-11.95, -7.88, 23.73], [-17.34, -10.18, 45.22], [-9.02, -3.35, 44.54], [-12.55, -4.17, 44.12], [-1.93, -2.22, 42.29], [-5.45, -3.11, 41.78], [-8.94, -2.1, 41.12], [-10.22, -4.03, 39.53], [-1.82, -3.08, 38.92], [-11.26, -0.56, 38.27], [-12.6, -5.61, 36.73], [-10.13, -3.1, 36.08], [-1.72, -2.14, 35.47], [-3.01, -4.03, 33.89], [-6.51, -3.08, 33.28], [-10.0, -4.04, 32.63], [-11.34, -2.14, 31.09], [-2.91, -3.1, 30.45], [-12.36, -5.61, 29.83], [-7.77, -4.01, 28.29], [-11.29, -3.06, 27.71], [-3.47, -3.52, 26.94], [-4.14, -1.41, 23.81], [-6.86, -3.25, 24.99], [-10.41, -2.68, 23.48], [-5.43, -3.24, 45.22], [-14.97, -6.82, 44.54], [-6.6, -7.65, 44.12], [-7.88, -5.69, 42.29], [-11.4, -6.58, 41.78], [-14.9, -5.57, 41.12], [-16.18, -7.5, 39.53], [-7.77, -6.55, 38.92], [-5.31, -4.04, 38.27], [-6.65, -9.09, 36.73], [-4.18, -6.57, 36.08], [-7.67, -5.61, 35.47], [-8.96, -7.5, 33.89], [-12.46, -6.55, 33.28], [-15.95, -7.51, 32.63], [-5.38, -5.61, 31.09], [-8.87, -6.57, 30.45], [-6.4, -9.09, 29.83], [-13.62, -7.47, 28.17], [-5.16, -6.51, 27.79], [-8.87, -7.63, 26.98], [-9.85, -5.34, 25.67], [-14.45, -5.6, 24.36], [-6.36, -6.68, 24.33]], "relaxed_positions_A": [[-7.69, -7.81, 6.62], [-8.93, -9.62, 7.23], [-8.94, -6.0, 7.23], [-9.78, -0.63, 7.39], [-8.1, -4.56, 7.39], [-8.1, -0.65, 7.39], [-9.78, -4.58, 7.39], [-5.89, -2.63, 7.48], [-11.89, -6.98, 7.86], [-5.94, -8.64, 7.86], [-7.4, -9.6, 8.16], [-10.45, -6.06, 8.14], [-10.45, -9.56, 8.14], [-7.41, -6.03, 8.16], [-8.94, -1.75, 8.47], [-8.94, -3.46, 8.47], [-8.94, -8.67, 8.75], [-8.94, -6.96, 8.75], [-10.45, -0.8, 8.97], [-7.42, -4.39, 8.98], [-7.42, -0.82, 8.98], [-10.45, -4.41, 8.98], [-11.91, -3.69, 9.55], [-11.91, -1.53, 9.54], [-5.9, -7.81, 10.0], [-8.0, -9.74, 9.89], [-9.86, -5.89, 9.88], [-9.86, -9.74, 9.88], [-8.01, -5.89, 9.89], [-8.93, -0.83, 10.03], [-8.93, -4.38, 10.03], [-10.41, -2.6, 10.63], [-7.45, -2.6, 10.64], [-11.91, -4.34, 11.22], [-11.91, -0.86, 11.22], [-6.89, -5.87, 11.32], [-10.97, -9.76, 11.32], [-10.97, -5.87, 11.32], [-6.9, -9.75, 11.32], [-8.93, -7.81, 11.54], [-8.93, -1.48, 11.71], [-8.93, -3.73, 11.71], [-10.44, -4.39, 12.28], [-7.43, -0.81, 12.28], [-7.43, -4.39, 12.28], [-10.44, -0.81, 12.28], [-11.91, -6.94, 12.44], [-11.91, -8.68, 12.44], [-11.91, -3.48, 12.84], [-11.91, -1.73, 12.84], [-7.43, -6.02, 13.0], [-10.44, -9.6, 13.0], [-10.44, -6.02, 13.0], [-7.43, -9.6, 13.0], [-8.93, -8.94, 13.57], [-8.93, -6.68, 13.57], [-8.93, -2.6, 13.74], [-10.98, -4.54, 13.96], [-6.88, -0.67, 13.96], [-6.88, -4.54, 13.96], [-10.98, -0.67, 13.96], [-11.91, -6.07, 14.07], [-5.95, -9.56, 14.07], [-7.44, -7.81, 14.66], [-10.42, -7.81, 14.66], [-8.93, -9.56, 15.26], [-8.93, -6.07, 15.26], [-9.86, -0.67, 15.36], [-8.0, -4.54, 15.36], [-8.0, -0.67, 15.36], [-9.86, -4.54, 15.36], [-5.95, -2.6, 15.59], [-11.91, -6.68, 15.75], [-11.91, -8.94, 15.75], [-7.46, -9.6, 16.32], [-10.4, -6.02, 16.32], [-10.4, -9.6, 16.32], [-7.46, -6.02, 16.32], [-8.93, -1.73, 16.49], [-8.93, -3.48, 16.49], [-8.93, -8.68, 16.88], [-8.93, -6.94, 16.88], [-10.4, -0.81, 17.05], [-7.46, -4.39, 17.05], [-7.46, -0.81, 17.05], [-10.4, -4.39, 17.05], [-11.91, -3.73, 17.62], [-11.91, -1.48, 17.62], [-11.63, -7.81, 17.82], [-8.0, -9.77, 17.99], [-9.86, -5.86, 18.02], [-9.86, -9.76, 18.01], [-8.0, -5.85, 18.0], [-8.94, -0.87, 18.11], [-8.94, -4.34, 18.12], [-10.45, -2.61, 18.78], [-7.45, -2.6, 18.74], [-11.92, -4.37, 19.31], [-11.92, -0.85, 19.3], [-6.88, -5.87, 19.43], [-10.98, -9.74, 19.42], [-10.98, -5.87, 19.45], [-6.88, -9.75, 19.42], [-8.61, -7.82, 19.33], [-8.94, -1.45, 19.8], [-8.95, -3.74, 19.82], [-10.45, -4.42, 20.41], [-7.44, -0.75, 20.33], [-7.47, -4.42, 20.38], [-10.42, -0.79, 20.38], [-5.98, -6.97, 20.48], [-11.93, -8.65, 20.48], [-11.94, -3.51, 20.93], [-11.93, -1.71, 20.9], [-7.51, -6.1, 21.12], [-10.44, -9.53, 21.14], [-10.44, -6.07, 21.18], [-7.5, -9.52, 21.12], [-8.98, -8.64, 21.4], [-8.98, -6.97, 21.39], [-8.37, -2.56, 21.81], [-11.11, -4.61, 22.06], [-6.93, -0.58, 22.02], [-6.82, -4.65, 22.0], [-11.14, -0.52, 21.94], [-11.97, -6.17, 22.13], [-6.0, -9.43, 22.07], [-9.08, -7.74, 23.59], [-13.64, -7.81, 6.62], [-14.89, -9.62, 7.23], [-14.89, -6.0, 7.23], [-3.82, -0.63, 7.39], [-14.05, -4.56, 7.39], [-2.14, -0.65, 7.39], [-3.83, -4.58, 7.39], [-11.84, -2.63, 7.48], [-5.94, -6.98, 7.86], [-11.89, -8.64, 7.86], [-13.36, -9.6, 8.16], [-4.5, -6.06, 8.14], [-16.41, -9.56, 8.14], [-13.36, -6.03, 8.16], [-2.98, -1.75, 8.47], [-2.99, -3.46, 8.47], [-14.89, -8.67, 8.75], [-14.89, -6.96, 8.75], [-4.49, -0.8, 8.97], [-13.38, -4.39, 8.98], [-1.47, -0.82, 8.98], [-4.49, -4.41, 8.98], [-5.96, -3.69, 9.55], [-5.96, -1.53, 9.54], [-11.86, -7.81, 10.0], [-13.96, -9.74, 9.89], [-3.91, -5.89, 9.88], [-15.82, -9.74, 9.88], [-13.96, -5.89, 9.89], [-2.98, -0.83, 10.03], [-2.98, -4.38, 10.03], [-4.46, -2.6, 10.63], [-1.5, -2.6, 10.64], [-5.95, -4.34, 11.22], [-5.95, -0.86, 11.22], [-12.85, -5.87, 11.32], [-16.92, -9.76, 11.32], [-5.01, -5.87, 11.32], [-12.85, -9.75, 11.32], [-14.89, -7.81, 11.54], [-2.98, -1.48, 11.71], [-2.98, -3.73, 11.71], [-4.48, -4.39, 12.28], [-1.47, -0.81, 12.28], [-13.38, -4.39, 12.28], [-4.48, -0.81, 12.28], [-5.95, -6.94, 12.44], [-5.95, -8.68, 12.44], [-5.95, -3.48, 12.84], [-5.95, -1.73, 12.84], [-13.38, -6.02, 13.0], [-16.39, -9.6, 13.0], [-4.48, -6.02, 13.0], [-13.38, -9.6, 13.0], [-14.89, -8.94, 13.57], [-14.89, -6.68, 13.57], [-2.98, -2.6, 13.74], [-5.03, -4.54, 13.96], [-0.93, -0.67, 13.96], [-12.84, -4.54, 13.96], [-5.03, -0.67, 13.96], [-5.95, -6.07, 14.07], [-11.91, -9.56, 14.07], [-13.4, -7.81, 14.66], [-16.37, -7.81, 14.66], [-14.89, -9.56, 15.26], [-14.89, -6.07, 15.26], [-3.9, -0.67, 15.36], [-13.96, -4.54, 15.36], [-2.05, -0.67, 15.36], [-3.9, -4.54, 15.36], [-11.91, -2.6, 15.59], [-5.95, -6.68, 15.75], [-5.95, -8.94, 15.75], [-13.42, -9.6, 16.32], [-4.45, -6.02, 16.32], [-16.36, -9.6, 16.32], [-13.42, -6.02, 16.32], [-2.98, -1.73, 16.49], [-2.98, -3.48, 16.49], [-14.89, -8.68, 16.88], [-14.89, -6.94, 16.88], [-4.45, -0.81, 17.05], [-13.42, -4.39, 17.05], [-1.51, -0.81, 17.05], [-4.45, -4.39, 17.05], [-5.95, -3.73, 17.62], [-5.95, -1.48, 17.62], [-5.69, -7.81, 17.82], [-13.95, -9.77, 17.98], [-3.91, -5.86, 18.01], [-15.82, -9.77, 18.01], [-13.95, -5.86, 17.99], [-2.98, -0.87, 18.12], [-2.98, -4.34, 18.11], [-4.49, -2.59, 18.77], [-1.49, -2.6, 18.75], [-5.96, -4.35, 19.3], [-5.96, -0.83, 19.31], [-12.84, -5.88, 19.41], [-16.94, -9.75, 19.43], [-5.03, -5.87, 19.43], [-12.83, -9.73, 19.37], [-14.48, -7.82, 19.31], [-3.0, -1.47, 19.83], [-2.99, -3.74, 19.81], [-4.46, -4.4, 20.39], [-1.51, -0.77, 20.37], [-13.4, -4.45, 20.36], [-4.5, -0.77, 20.4], [-11.93, -6.95, 20.51], [-5.97, -8.64, 20.48], [-5.97, -3.49, 20.9], [-5.99, -1.69, 20.93], [-13.44, -6.08, 21.11], [-16.37, -9.52, 21.15], [-4.47, -6.09, 21.15], [-13.43, -9.52, 21.05], [-14.91, -8.61, 21.38], [-14.92, -6.98, 21.37], [-2.4, -2.66, 21.88], [-5.2, -4.69, 21.92], [-0.86, -0.54, 21.97], [-12.88, -4.61, 22.04], [-5.14, -0.54, 22.03], [-6.01, -6.19, 22.07], [-11.98, -9.44, 22.07], [-14.69, -10.06, 23.1], [-11.03, -7.31, 45.25], [-8.66, -10.9, 44.58], [-6.24, -1.31, 44.16], [-13.48, -9.76, 42.33], [-17.0, -10.65, 41.81], [-8.59, -9.65, 41.16], [-3.91, -1.16, 39.57], [-13.37, -10.63, 38.96], [-10.9, -8.11, 38.31], [-6.29, -2.75, 36.77], [-9.77, -10.65, 36.12], [-13.27, -9.69, 35.51], [-8.6, -1.16, 33.93], [-6.15, -10.63, 33.32], [-3.68, -1.17, 32.67], [-10.98, -9.69, 31.13], [-14.46, -10.65, 30.48], [-6.05, -2.74, 29.87], [-1.46, -1.25, 28.39], [-10.86, -10.67, 27.6], [-8.44, -1.27, 27.02], [-15.71, -9.62, 25.63], [-6.92, -11.08, 25.02], [-11.95, -7.9, 23.74], [-16.98, -10.78, 45.25], [-8.66, -3.96, 44.58], [-12.2, -4.78, 44.16], [-1.57, -2.82, 42.33], [-5.09, -3.71, 41.81], [-8.59, -2.71, 41.16], [-9.87, -4.63, 39.57], [-1.46, -3.68, 38.96], [-10.9, -1.17, 38.31], [-12.24, -6.22, 36.77], [-9.77, -3.7, 36.12], [-1.36, -2.74, 35.51], [-2.65, -4.63, 33.93], [-6.15, -3.68, 33.32], [-9.64, -4.64, 32.67], [-10.98, -2.75, 31.13], [-2.56, -3.7, 30.48], [-12.0, -6.22, 29.87], [-7.43, -4.57, 28.3], [-10.94, -3.77, 27.66], [-3.24, -3.95, 26.84], [-4.12, -1.39, 23.85], [-6.65, -3.51, 25.04], [-10.23, -3.41, 23.82], [-5.08, -3.84, 45.25], [-14.62, -7.43, 44.58], [-6.24, -8.25, 44.16], [-7.53, -6.29, 42.33], [-11.05, -7.18, 41.81], [-14.54, -6.18, 41.16], [-15.82, -8.11, 39.57], [-7.42, -7.15, 38.96], [-4.95, -4.64, 38.31], [-6.29, -9.69, 36.77], [-3.82, -7.17, 36.12], [-7.31, -6.22, 35.51], [-8.6, -8.11, 33.93], [-12.11, -7.15, 33.32], [-15.59, -8.11, 32.67], [-5.03, -6.22, 31.13], [-8.51, -7.17, 30.48], [-6.05, -9.69, 29.87], [-13.32, -8.08, 28.25], [-4.9, -7.06, 27.76], [-8.37, -8.31, 26.98], [-9.19, -5.89, 25.62], [-14.71, -5.96, 23.99], [-6.04, -7.77, 23.75]], "largest_force_eV_per_A": 0.075}, "notes_on_the_results": {"warnings": ["The slab of MgB₇ carries a field, by which its levels are put 0.27 eV higher at the interface than in its middle. The values are less sure for that.", "Alone, the slab of MgB₇ has states deep in its gap, as a face that isn't fully reconstructed does. Its bare levels, the dipole and the work may therefore be far from a real surface's, and so may the line-up where the crystals hardly bond.", "Alone, the slab of BaTe₂ has states deep in its gap, as a face that isn't fully reconstructed does. Its bare levels, the dipole and the work may therefore be far from a real surface's, and so may the line-up where the crystals hardly bond.", "The joined cell has next to no gap in r²SCAN, so the offsets depend on how the states there are filled.", "The joined cell has rearranged, moving an atom of Mg in MgB₇ by 2.8 Å and an atom of Te in BaTe₂ by 2.2 Å, and another search could end elsewhere.", "The crystals have begun to react or mix, and the values include that. These atoms have lost at least half of their shortest bonds to their own crystal, and are bonded to the other: 1 Mg of MgB₇ (from B to Te), 1 Te of BaTe₂ (from Ba to B) and 1 Te of BaTe₂ (from Te to B).", "Alone, the slab of BaTe₂ has rearranged, moving an atom of Te by 1.7 Å. Its bare levels are that slab's, and the work is measured against it."]}, "run_times": ["structure search with the learned potential PET-MAD and D3 (328 atoms): 839 s on 16 vCPUs (Intel Xeon).", "r²SCAN+rVV10 potentials and edges of a bulk crystal in our DFT code, 2 runs (6 to 32 atoms): 11 to 13 s each on 16 vCPUs (Intel Xeon).", "HSE06 band edges of a bulk crystal in our DFT code, 2 runs (6 to 32 atoms): 22 to 25 s each on 16 vCPUs (AMD EPYC, Intel Xeon).", "r²SCAN+rVV10 relaxation of a slab in our DFT code, 4 runs (72 to 328 atoms): 314 to 3,944 s each on 16 vCPUs (Intel Xeon).", "r²SCAN+rVV10 single point of a slab in our DFT code, 3 runs (72 to 328 atoms): 60 to 777 s each on 16 vCPUs (Intel Xeon)."]}